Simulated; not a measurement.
{"series": "Ordered monolayers: R = pentafluorophenyl; bare Pt(111); 4.28 molecules per nm²", "what_changes": "the head", "about": "These values are gathered from the members' own records, and the series may have further members that aren't given here. A pair of members is compared in the methods that have both. The methods disagree on it if two put it in opposite orders, each by more than any stated margin, and it's otherwise too close to tell if one is within that margin. Signs are counted likewise. A percentage is null where the mean size is within the margin. Agreement between methods doesn't show that they're right.", "quantities": [{"quantity": "the energy of the equation, per molecule, in eV", "methods_and_checks": ["Plane-wave PAW DFT in VASP 6.6.1, at 0 K with no vibrations. rev-vdW-DF2 relaxed the structures, and r²SCAN+rVV10, optB88-vdW and BEEF-vdW are single points on those. These calculations missed our marks against measured monolayers, as their changes of work function are off by 69 to 87%, mostly too negative, and their energies are unchecked. A second, harder search of 55 random layers found a packing over 0.1 eV lower for 3 of them, by up to 0.3 eV (16%). It moved their changes of work function, which depend strongly on the packing, by about 0.14 eV (12%) on average, and by up to 1.6 eV."], "members": [{"member": "R–COOH → RCOO* + ½ H₂", "rev-vdW-DF2": -0.77, "r²SCAN+rVV10": -1.03, "optB88-vdW": -1.03, "BEEF-vdW": -0.4}, {"member": "R–PO(OH)₂ → RPO₃H* + ½ H₂", "rev-vdW-DF2": -1.12, "r²SCAN+rVV10": -1.45, "optB88-vdW": -1.43, "BEEF-vdW": -0.51}], "agreement": {"margin": 0.1, "all methods": {"on_each_member's_sign": {"agree": 2, "disagree": 0}, "on_each_pair's_order": {"agree": 1, "disagree": 0}}, "r²SCAN+rVV10 against rev-vdW-DF2": {"on_each_member's_sign": {"agree": 2, "disagree": 0}, "on_each_pair's_order": {"agree": 1, "disagree": 0}, "mean_difference": -0.295, "mean_absolute_difference_as_percent_of_the_mean_size": 31.2, "mean_absolute_difference_in_changes_between_members_as_percent_of_their_mean_size": 20.0}, "optB88-vdW against rev-vdW-DF2": {"on_each_member's_sign": {"agree": 2, "disagree": 0}, "on_each_pair's_order": {"agree": 1, "disagree": 0}, "mean_difference": -0.285, "mean_absolute_difference_as_percent_of_the_mean_size": 30.2, "mean_absolute_difference_in_changes_between_members_as_percent_of_their_mean_size": 14.3}, "BEEF-vdW against rev-vdW-DF2": {"on_each_member's_sign": {"agree": 2, "disagree": 0}, "on_each_pair's_order": {"agree": 1, "disagree": 0}, "mean_difference": 0.49, "mean_absolute_difference_as_percent_of_the_mean_size": 51.9, "mean_absolute_difference_in_changes_between_members_as_percent_of_their_mean_size": 68.6}}}, {"quantity": "the change of work function, in eV", "methods_and_checks": ["Plane-wave PAW DFT in VASP 6.6.1, at 0 K with no vibrations. rev-vdW-DF2 relaxed the structures, and r²SCAN+rVV10, optB88-vdW and BEEF-vdW are single points on those. These calculations missed our marks against measured monolayers, as their changes of work function are off by 69 to 87%, mostly too negative, and their energies are unchecked. A second, harder search of 55 random layers found a packing over 0.1 eV lower for 3 of them, by up to 0.3 eV (16%). It moved their changes of work function, which depend strongly on the packing, by about 0.14 eV (12%) on average, and by up to 1.6 eV."], "members": [{"member": "R–COOH → RCOO* + ½ H₂", "rev-vdW-DF2": -0.37, "r²SCAN+rVV10": -0.39, "optB88-vdW": -0.3, "BEEF-vdW": -0.16}, {"member": "R–PO(OH)₂ → RPO₃H* + ½ H₂", "rev-vdW-DF2": -0.44, "r²SCAN+rVV10": -0.44, "optB88-vdW": -0.36, "BEEF-vdW": -0.2}], "agreement": {"margin": 0.3, "all methods": {"on_each_member's_sign": {"agree": 0, "disagree": 0, "too_close_to_tell": 2}, "on_each_pair's_order": {"agree": 0, "disagree": 0, "too_close_to_tell": 1}}, "r²SCAN+rVV10 against rev-vdW-DF2": {"on_each_member's_sign": {"agree": 2, "disagree": 0}, "on_each_pair's_order": {"agree": 0, "disagree": 0, "too_close_to_tell": 1}, "mean_difference": -0.01, "mean_absolute_difference_as_percent_of_the_mean_size": 2.5, "mean_absolute_difference_in_changes_between_members_as_percent_of_their_mean_size": null}, "optB88-vdW against rev-vdW-DF2": {"on_each_member's_sign": {"agree": 1, "disagree": 0, "too_close_to_tell": 1}, "on_each_pair's_order": {"agree": 0, "disagree": 0, "too_close_to_tell": 1}, "mean_difference": 0.075, "mean_absolute_difference_as_percent_of_the_mean_size": 18.5, "mean_absolute_difference_in_changes_between_members_as_percent_of_their_mean_size": null}, "BEEF-vdW against rev-vdW-DF2": {"on_each_member's_sign": {"agree": 0, "disagree": 0, "too_close_to_tell": 2}, "on_each_pair's_order": {"agree": 0, "disagree": 0, "too_close_to_tell": 1}, "mean_difference": 0.225, "mean_absolute_difference_as_percent_of_the_mean_size": 55.6, "mean_absolute_difference_in_changes_between_members_as_percent_of_their_mean_size": null}}}]}